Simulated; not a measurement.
{"series": "Adsorption of the hydrides of C, N, O and F on hydroxylated bixbyite Y₂O₃(111), with 3.1 bridging OH per nm²", "what_changes": "the element", "about": "These values are gathered from the members' own records, and the series may have further members that aren't given here. A pair of members is compared in the methods that have both. The methods disagree on it if two put it in opposite orders, each by more than any stated margin, and it's otherwise too close to tell if one is within that margin. Signs are counted likewise. A percentage is null where the mean size is within the margin. Agreement between methods doesn't show that they're right.", "quantities": [{"quantity": "adsorption energy, in eV", "methods_and_checks": ["Plane-wave PAW DFT, with one adsorbate in a periodic slab's cell. A learned potential proposed the poses, r²SCAN+rVV10 relaxed the best, and the other functionals took its lowest structure, which they relaxed again on metals and left as it was elsewhere, so another form may be lower in them. Each value is for the lowest structure found in which the adsorbate stays whole, counted from the clean slab and the free adsorbate, and is negative for binding. A member that reacted in every start, or in effect in its lowest structure, is missing. Reactions weren't searched for and no barrier was calculated, so a member with no remark on a lower product may be only metastable too. Members can also differ in their cell, as each one's coverage shows, and unlike surfaces in their slab's thickness and in how fully they're ended."], "members": [{"member": "CH4", "note": "0.5 per nm²; no bond to the surface; its class is unchecked against measurements", "r²SCAN+rVV10": -0.31, "rev-vdW-DF2": -0.24, "RPBE-D3": -0.33, "HSE06-D3": -0.34, "ωB97M-V": -0.32}, {"member": "NH3", "note": "0.5 per nm²; N bonded to the surface's Y at 2.53 Å, hydrogen-bonded, with 1 Y–O bond of the slab opened; its class is unchecked against measurements", "r²SCAN+rVV10": -0.85, "rev-vdW-DF2": -0.79, "RPBE-D3": -0.77, "HSE06-D3": -0.92, "ωB97M-V": -0.84}, {"member": "H2O", "note": "0.5 per nm²; O bonded to the surface's Y at 2.41 Å, hydrogen-bonded, with 1 Y–O bond of the slab opened; the search also met a lower product of a reaction, at -1.14 eV in r²SCAN+rVV10; its class is unchecked against measurements", "r²SCAN+rVV10": -1.07, "rev-vdW-DF2": -0.98, "RPBE-D3": -0.91, "HSE06-D3": -1.08, "ωB97M-V": -1.0}, {"member": "HF", "note": "0.5 per nm²; F bonded to the surface's Y at 2.41 Å, hydrogen-bonded, with 1 Y–O bond of the slab opened; the search also met a lower product of a reaction, at -2.37 eV in r²SCAN+rVV10; its class is unchecked against measurements", "r²SCAN+rVV10": -0.81, "rev-vdW-DF2": -0.7, "RPBE-D3": -0.6, "HSE06-D3": -0.76, "ωB97M-V": -0.65}], "agreement": {"margin": 0.05, "all methods": {"on_each_member's_sign": {"agree": 4, "disagree": 0}, "on_each_pair's_order": {"agree": 5, "disagree": 0, "too_close_to_tell": 1}}, "rev-vdW-DF2 against r²SCAN+rVV10": {"on_each_member's_sign": {"agree": 4, "disagree": 0}, "on_each_pair's_order": {"agree": 5, "disagree": 0, "too_close_to_tell": 1}, "mean_difference": 0.0825, "mean_absolute_difference_as_percent_of_the_mean_size": 10.9, "mean_absolute_difference_in_changes_between_members_as_percent_of_their_mean_size": 7.3}, "RPBE-D3 against r²SCAN+rVV10": {"on_each_member's_sign": {"agree": 4, "disagree": 0}, "on_each_pair's_order": {"agree": 5, "disagree": 0, "too_close_to_tell": 1}, "mean_difference": 0.108, "mean_absolute_difference_as_percent_of_the_mean_size": 15.5, "mean_absolute_difference_in_changes_between_members_as_percent_of_their_mean_size": 33.2}, "HSE06-D3 against r²SCAN+rVV10": {"on_each_member's_sign": {"agree": 4, "disagree": 0}, "on_each_pair's_order": {"agree": 5, "disagree": 0, "too_close_to_tell": 1}, "mean_difference": -0.015, "mean_absolute_difference_as_percent_of_the_mean_size": 5.3, "mean_absolute_difference_in_changes_between_members_as_percent_of_their_mean_size": 16.4}, "ωB97M-V against r²SCAN+rVV10": {"on_each_member's_sign": {"agree": 4, "disagree": 0}, "on_each_pair's_order": {"agree": 5, "disagree": 0, "too_close_to_tell": 1}, "mean_difference": 0.0575, "mean_absolute_difference_as_percent_of_the_mean_size": 8.2, "mean_absolute_difference_in_changes_between_members_as_percent_of_their_mean_size": 24.6}}}]}